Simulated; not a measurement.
{"property": "segregation of a dopant, solute or vacancy to a planar fault", "host": "InAs", "host_structure": "zinc-blende", "fault": "intrinsic stacking fault on (1 1 1)", "guest": "N on a site of As, neutral", "series": ["Guests on sites of As at the intrinsic stacking fault on (1 1 1) in zinc-blende InAs"], "definition": "A segregation energy is that of the cell with the guest at a site, less that with it at the reference, 13.7 Å from the fault's middle. A negative one means that the fault binds the guest. The record is for this charge alone, which needn't be the stable one.", "method": "r²SCAN in VASP 6.6.1, with plane waves and PAW, in a fixed periodic cell of 192 sites, in which the faults lie 28 Å apart and the guest 15.0 Å from its images. The learned potential PET-MAD, which knows no charge, relaxed 20 starts, with the guest or its neighbours pushed off each site. r²SCAN relaxed every atom, from each ideal site, shaken and without symmetry. It took the PAW files As, In and N, and our own optimiser moved the atoms. Any Bader charges are critic2's, on VASP's grid, and any moments are within the PAW spheres. The plane waves had a cutoff of 500 eV, with Gaussian smearing of 0.01 eV, and energies are taken to zero width. The k-mesh was 2×2×1, shifted off Γ. Each final structure was run with and without spin, unless it had closed shells and a gap of over 0.4 eV, and the lower state kept. HSE06 and PBEsol repeated the main sites as single points on r²SCAN's structures, at 500 and 500 eV. The structures were scaled by 0.999 for PBEsol, which brings the pure host to that functional's own volume. HSE06 began from r²SCAN's spin, at the one k-point (¼, ¼, ¼) and with a coarser grid for the orbitals, and its energies add r²SCAN's change from those to its own mesh and grid. There is no spin–orbit coupling, and no vibration or temperature. Neighbours are listed out to 3.24 Å, or to 1.22 times the nearest one's distance if that is more. The clean fault's and the perfect crystal's values are from smaller cells, with their own meshes and cutoffs.", "known_errors": "No segregation energy has been checked against a measurement. Wider or longer cells moved ten guests' energies by 0.003 eV (3%) on average, and at most by 0.019. A search with about three times the starts, and harder shakes, changed one of 32 cases drawn at random by over 0.01 eV: an interstitial H, by 0.08. None of those guests had a lone pair. Any checks and tests that are quoted were made in another program, our DFT code, on like cells. On 33 cases in semiconductors, the two programs' segregation energies differed on average by 0.005 eV (2%) in r²SCAN and 0.004 (2%) in HSE06, and at most by 0.04 of 1.5 eV.", "segregation_energy_on_the_site_nearest_the_fault's_middle_eV": {"r2SCAN": 0.003, "HSE06": -0.007, "PBEsol": -0.003}, "agreement": "Every method is within 0.01 of zero.", "lowest_site_near_the_fault": {"height_ang": 3.11, "segregation_energy_eV": {"r2SCAN": -0.001, "HSE06": -0.01, "PBEsol": -0.008}}, "sites": [{"height_ang": -0.44, "segregation_energy_eV": {"r2SCAN": 0.003, "HSE06": -0.007, "PBEsol": -0.003}, "r2SCAN": {"without_the_guest": {"stacking": "hexagonal", "neighbours_ang": "3 In at 2.656, 1 In at 2.663"}, "neighbours_ang": "4 In at 2.275", "move_off_the_site_ang": 0.0, "bader_charge_e": -1.3, "gap_on_a_mesh_that_misses_the_band_edges_eV": 1.1}}, {"height_ang": 3.11, "segregation_energy_eV": {"r2SCAN": -0.001, "HSE06": -0.01, "PBEsol": -0.008}, "r2SCAN": {"without_the_guest": {"stacking": "hexagonal", "neighbours_ang": "3 In at 2.654, 1 In at 2.662"}, "neighbours_ang": "4 In at 2.274", "move_off_the_site_ang": 0.01, "bader_charge_e": -1.3, "gap_on_a_mesh_that_misses_the_band_edges_eV": 1.08}}, {"height_ang": -3.99, "segregation_energy_eV": {"r2SCAN": 0.005}, "r2SCAN": {"without_the_guest": {"stacking": "cubic", "neighbours_ang": "4 In at 2.656"}, "neighbours_ang": "1 In at 2.271, 3 In at 2.276", "move_off_the_site_ang": 0.0, "bader_charge_e": -1.3, "gap_on_a_mesh_that_misses_the_band_edges_eV": 1.05}}, {"height_ang": -11.07, "segregation_energy_eV": {"r2SCAN": 0.001}, "r2SCAN": {"without_the_guest": {"stacking": "cubic", "neighbours_ang": "4 In at 2.654"}, "neighbours_ang": "4 In at 2.274", "move_off_the_site_ang": 0.0, "bader_charge_e": -1.3, "gap_on_a_mesh_that_misses_the_band_edges_eV": 1.02}}, {"height_ang": 13.72, "role": "the reference", "stands_at_eV": 0.0, "r2SCAN": {"without_the_guest": {"stacking": "cubic", "neighbours_ang": "4 In at 2.654"}, "neighbours_ang": "4 In at 2.276", "move_off_the_site_ang": 0.0, "bader_charge_e": -1.3, "gap_on_a_mesh_that_misses_the_band_edges_eV": 1.03}}], "change_in_the_fault's_energy_for_each_percent_of_those_sites_mJ_per_m2": {"about": "It's an estimate for dilute guests spread at random, with no segregation. One part sums the energies on the 3 atomic planes of As nearest the fault, and is uncertain by about 0.1, from the reference alone. The other is from the fault's own stress, as each per cent changes the lattice by −0.193%, taken as alike along all axes.", "r2SCAN": -0.6, "its_parts": {"from_the_sites": 0.1, "from_the_lattice": -0.7}}, "relaxation_volume_at_the_reference_from_the_cell's_pressure_r2SCAN_ang3": -33.4, "clean_fault_r2SCAN": {"energy_mJ_per_m2": 27.8, "expansion_along_the_normal_ang": 0.015, "volume_for_each_site_ang3": 28.82}, "perfect_crystal_r2SCAN": {"space_group": "F-43m (216)", "unstrained_cell_to_which_the_indices_refer": {"a_ang": 6.131, "b_ang": 6.131, "c_ang": 6.131, "alpha": 90.0, "beta": 90.0, "gamma": 90.0}, "bulk_modulus_at_fixed_shape_and_sites_GPa": 59, "unstrained_gap_on_its_own_denser_mesh_eV": 0.04}, "structures_r2SCAN": {"about": "The atoms are those nearest the guest, in Å from it, with z along the fault's normal.", "cell_ang": [[13.006, -7.509, 0.0], [0.0, 15.018, 0.0], [0.0, 0.0, 28.333]], "at_a_height_of_-0.44_ang": ["N 0.000 0.000 0.000", "In 1.858 1.072 0.754", "In 0.000 -2.146 0.755", "In -1.858 1.073 0.754", "In 0.001 0.000 -2.276", "As -2.104 1.215 3.446", "As 2.106 1.216 3.445", "As 0.001 -2.430 3.446", "As 0.000 -2.433 -3.446", "As -2.106 1.217 -3.446", "As 2.108 1.217 -3.446", "As -2.114 -3.653 -0.001", "As -4.221 -0.004 -0.001", "As 2.108 3.658 -0.001", "As 4.222 -0.004 -0.001", "As 2.115 -3.654 -0.001", "As -2.107 3.659 -0.001", "In 0.002 0.000 4.496"], "at_the_reference": ["N 0.000 0.000 0.000", "In -0.001 0.000 -2.273", "In 1.859 -1.074 0.755", "In -1.860 -1.073 0.755", "In -0.001 2.148 0.755", "As 2.103 1.215 -3.440", "As 2.110 -1.218 3.434", "As -0.001 -2.429 -3.440", "As -2.105 1.215 -3.440", "As -2.113 -1.219 3.434", "As -0.001 2.439 3.434", "As 2.109 3.660 0.006", "As 4.224 -0.002 0.006", "As -2.116 -3.657 0.006", "As 2.114 -3.658 0.005", "As -4.226 -0.003 0.006", "As -2.111 3.661 0.006"]}, "run_times": ["r²SCAN relaxation of the perfect crystal, in VASP (2 atoms): 139 s on 16 vCPUs (AMD EPYC).", "r²SCAN relaxation of a fault, with single points of it and of the perfect crystal, in VASP (16 atoms): 176 s on 32 vCPUs (AMD EPYC).", "a search of a guest's sites and forms on the learned potential PET-MAD (192 atoms): 117 s on 16 vCPUs (AMD EPYC).", "r²SCAN runs of the wide cell without a guest, in VASP, 2 runs (192 atoms): 1,166 to 2,440 s each on 32 vCPUs (AMD EPYC).", "r²SCAN relaxation and single point of a guest at one site, in VASP, 5 runs (192 atoms): 3,871 to 6,561 s each on 32 vCPUs (AMD EPYC, Intel Xeon).", "HSE06 single points on r²SCAN's structures, in VASP, 3 runs (192 atoms): 4,672 to 5,153 s each on 32 vCPUs (AMD EPYC, Intel Xeon).", "PBEsol search for the perfect crystal's volume, in VASP (2 atoms): 15 s on 16 vCPUs (AMD EPYC).", "PBEsol single points on r²SCAN's structures, in VASP, 3 runs (192 atoms): 659 to 837 s each on 32 vCPUs (AMD EPYC)."]}